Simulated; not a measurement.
{"material": "Fm-3m Au(100) on P-1 In₄Sn₃O₁₂(001)", "family": "metals on semiconductors and insulators", "design": {"substrate": "In4Sn3O12", "film": "Au", "fit": 1}, "method": "One abrupt interface between two stoichiometric slabs in vacuum, at 0 K, with the film strained to the substrate. Indices are on the axes of each space group's standard setting. Each crystal was relaxed beforehand in r²SCAN+rVV10 in VASP. The learned potential PET-MAD ranked its faces and endings, and with D3 chose the arrangement, and but for magnetic metals and some other magnets set the film's thinning and inner displacements and each slab's far face, which DFT holds as they are. r²SCAN+rVV10 in our DFT code (PAW, 480 eV, dipole correction) relaxed up to 6 Å on each side of the interface, and the same atoms of each slab alone, for up to three pairs of endings. The values are those of the pair with the highest work of separation less the cost of its two cuts, which is the potential's less what the bare slabs gain in DFT. Band edges are those of the unstrained bulk crystals in HSE06, plus any spin–orbit shift from r²SCAN in VASP, lined up by the atoms' potentials in each slab's middle, and followed to the interface along any field there.", "check_against_measurements": {"summary": "The barriers were compared with published measurements on 249 pairs, whatever face was measured and with a pair's two barriers related by its measured gap, and were 0.45 eV off for electrons and 0.53 for holes (root mean square), with the largest misses on wide gaps. Their differences between two substrates under one metal beat predicting none, though for electrons only narrowly without the gaps of over 5 eV, but those between two metals on one substrate didn't: they were 0.44 eV off against 0.38, though 70% of those measured at 0.2 eV or more had the right sign. The works were compared with those of 62 pairs, mostly from liquid drops on ceramics or glass and then raised by 28% (the median by which the solid metals' calculated surface energies exceed their liquids' measured surface tensions), and were 0.76 J/m² too high on average, most of all on nitrides, SiC and diamond, and their differences were worse than predicting none (1.04 against 0.54 J/m²). The dipole is unchecked. Where two metals' barriers were calculated to differ by 0.65 eV or more, the measured difference was typically a third of that, so a ranking of metals is the calculation's, and may not hold in real contacts. The 25 electron barriers that were calculated at 0.6 eV or less, with 1.5 eV or more for holes, were 0.5 eV too low on average. About a fifth of the library was added after this comparison: most of its magnets, ordered alloys and semimetals, every crystal of over 24 atoms, and those with Pr, Nd or a noble gas. Eleven electron barriers with those metals, seven of them Cr's, were then 0.77 eV off, or 0.43 without Cr on BN, which was 2.2 eV too low. Three more were stopped unfinished.", "properties": {"electron barrier": {"bar": "missed, with an error in a change of substrate of 0.63 eV, against a bar of 0.40 and 1.31 for predicting no change", "least_change_taken_as_resolved": "0.65 eV"}, "hole barrier": {"bar": "missed, with an error in a change of substrate of 0.80 eV, against a bar of 0.40 and 1.71 for predicting no change", "least_change_taken_as_resolved": "0.8 eV"}}, "failed": {"a barrier's change between two metals on one substrate": "an error of 0.44 eV, against a bar of 0.40 and 0.38 for predicting no change", "work of separation": "an error in a change of 1.04 J/m², against a bar of 0.45 and 0.54 for predicting no change"}}, "warnings": ["Only those faces of In₄Sn₃O₁₂ that have small cells were tried, so it may have one of lower energy.", "In₄Sn₃O₁₂ is an ordered cell, which stands for a crystal whose mixed atoms are usually disordered.", "Nothing tests whether the two crystals would react, or whether this interface could be grown. Other faces, endings or oxygen contents can give very different values."], "caution": "Some of these results are doubtful; see the notes after them.", "substrate": {"formula": "In4Sn3O12", "space_group": "P-1", "lattice_lengths_A": [6.178, 6.266, 12.492], "face": "(001)", "cells_in_the_ending": 1, "outer_planes_before_relaxing": "SnO₂, InO at 0.6 Å, O at 1.4 Å, InO at 1.9 Å", "hse06_gap_eV": 2.78, "r2scan_rvv10_gap_without_spin_orbit_coupling_eV": 1.78, "spin_orbit_coupling_included": true, "bare_ionisation_energy_eV": 8.17, "bare_electron_affinity_eV": 5.39}, "film": {"formula": "Au", "space_group": "Fm-3m", "lattice_lengths_A": [4.112, 4.112, 4.112], "face": "(100)", "cells_in_the_ending": 1, "outer_planes_before_relaxing": "Au, Au at 2.1 Å", "note": "The lattice lengths are the unstrained crystal's, and the bare levels the strained film's.", "bare_work_function_eV": 5.17}, "fit": "9 cells of Au(100) on 2 of In₄Sn₃O₁₂(001), with [01-3] along [010], in 76.4 Å² and 206 atoms; the film is strained by +4.8% and −4.2% in the plane and −0.1% along its normal", "values": {"electron_barrier_eV": 0.29, "hole_barrier_eV": 2.49, "work_of_separation_J_per_m2": 1.12, "shortest_distance_across_A": 2.23, "interface_dipole_eV": -0.51}, "standard_errors": {"work_of_separation_J_per_m2": 0.06, "electron_barrier_eV": 0.16, "hole_barrier_eV": 0.16, "interface_dipole_eV": 0.11, "shortest_distance_across_A": 0.04}, "definitions": {"electron_barrier_eV": "The substrate's conduction edge less the Fermi level.", "hole_barrier_eV": "The Fermi level less the substrate's valence edge.", "work_of_separation_J_per_m2": "The energy to part the interface into two relaxed slabs, with the film still strained.", "shortest_distance_across_A": "The shortest distance between an atom of the substrate and one of the film.", "interface_dipole_eV": "How far joining raises the film's levels against the substrate's, from where a common vacuum level puts them.", "standard_errors": "Rough allowances for tied endings, a field in a slab, charge in r²SCAN's bands or a semimetal's gap on the k-mesh. They aren't statistical, and leave out the method's own error."}, "search": ["the learned potential PET-MAD, with D3's dispersion, relaxed 30 placings of 3 pairs of endings, and has a work of separation of 1.07 J/m² for this one", "In₄Sn₃O₁₂ ends, before relaxing and in one cell of its face, in SnO₂, InO at 0.6 Å, O at 1.4 Å, InO at 1.9 Å"], "other_endings": ["in the same DFT with In₄Sn₃O₁₂ ending in InO₂, SnO at 0.7 Å, O at 1.5 Å, InO at 1.9 Å, which ranks 0.02 J/m² behind: electron barrier −0.03 eV, hole barrier 2.81 eV, dipole −0.28 eV and work of separation 1.24 J/m² (its joined cell's furthest atom, of Sn, moved 0.42 Å; less sure, for charge in r²SCAN's own bands and a negative barrier)", "in the same DFT with In₄Sn₃O₁₂ ending in InO, O at 0.5 Å, SnO at 1.3 Å, InO₂ at 1.9 Å, which ranks 0.11 J/m² behind: electron barrier −0.08 eV, hole barrier 2.86 eV, dipole −0.48 eV and work of separation 1.14 J/m² (its joined cell's furthest atom, of O, moved 0.91 Å; less sure, for charge in r²SCAN's own bands and a negative barrier)", "another pair of endings ties with the first, in this ranking or in the potential's alone, so its values could have come first"], "bonding": "shortest distance across 2.23 Å (Au–O, the film's atom first); contacts within 1.17 times their covalent radii and 0.7 Å of both atoms' shortest: Au–O 2.6 per nm² at 2.23–2.25 Å, Au–Sn 3.9 per nm² at 2.68–2.91 Å, Au–In 2.6 per nm² at 2.86–2.87 Å", "structure": {"cell_A": [[-1.011, 6.184, 0.0], [-12.355, 0.0, 0.0], [0.0, 0.0, 50.4]], "symbols": "O O Sn O In O In O O Sn O O In O O Sn In O O O O In Sn O O In O O Sn O O In O In O Sn O O O O Sn O In O In O O Sn O O In O O Sn In O O O O In Sn O O In O O Sn O O In O In O Sn O O O O Sn O In O In O O Sn O O In O O Sn In O O O O In Sn O O In O O Sn O O In O In O Sn O O O O Sn O In O In O O Sn O O In O O Sn In O O O O In Sn O O In O O Sn O O In O In O Sn O O Au Au Au Au Au Au Au Au Au Au Au Au Au Au Au Au Au Au Au Au Au Au Au Au Au Au Au Au Au Au Au Au Au Au Au Au Au Au Au Au Au Au Au Au Au Au Au Au Au Au Au Au Au Au", "substrate_atoms": 152, "positions_from_the_learned_potential_A": [[-3.29, 1.64, 7.55], [-5.96, 0.26, 7.42], [-1.44, 1.06, 7.96], [-1.18, 3.17, 8.15], [-3.24, 3.55, 8.46], [-3.58, 5.56, 8.76], [-4.59, 0.53, 9.0], [-4.77, 2.68, 9.56], [-0.88, 1.22, 9.93], [-6.63, 3.22, 10.09], [-6.38, 5.2, 10.32], [-2.46, 3.62, 10.64], [-2.76, 5.78, 10.9], [-3.54, 0.81, 11.09], [-5.85, 3.02, 11.98], [-3.78, 2.65, 11.96], [-5.78, 5.58, 12.4], [-3.87, 4.69, 12.62], [-0.65, 0.03, 12.62], [-4.53, 1.33, 13.51], [-2.32, 2.85, 13.52], [-0.43, 1.95, 13.7], [-2.41, 4.86, 14.18], [-6.5, 4.61, 14.23], [-1.71, 0.53, 14.98], [-3.55, 1.77, 15.3], [-3.75, 3.97, 15.49], [-5.91, 2.34, 15.74], [-5.68, 4.35, 16.12], [-4.3, 0.14, 16.56], [-1.42, 4.83, 16.63], [-0.68, 0.78, 16.89], [-2.54, 1.98, 17.2], [-2.76, 3.92, 17.97], [-4.93, 4.09, 18.04], [-3.69, 0.66, 18.48], [-5.7, 1.33, 18.59], [-2.87, 6.0, 18.63], [-1.23, 3.95, 19.58], [-3.57, 2.44, 19.63], [-5.58, 3.1, 19.73], [-5.35, 5.86, 20.18], [-1.34, 6.03, 20.24], [-0.55, 1.79, 21.01], [-2.42, 2.99, 21.32], [-2.69, 5.13, 21.59], [-4.97, 3.63, 21.66], [-4.6, 5.61, 22.1], [-3.36, 1.43, 22.48], [-6.53, 5.98, 22.72], [-5.72, 2.0, 22.91], [-1.38, 3.24, 23.23], [-3.78, 5.34, 23.98], [-1.69, 5.09, 24.04], [-2.66, 1.82, 24.52], [-0.78, 0.92, 24.7], [-4.74, 2.44, 24.7], [-2.45, 3.75, 25.58], [-6.43, 5.25, 25.63], [-4.51, 4.37, 25.76], [-5.49, 1.11, 26.24], [-3.4, 0.77, 26.24], [-5.77, 2.94, 27.11], [-1.38, 4.18, 27.31], [-0.61, 0.17, 27.62], [-3.85, 4.75, 27.83], [-2.6, 0.54, 28.12], [-2.27, 2.56, 28.36], [-4.48, 1.01, 28.64], [-4.66, 3.18, 29.01], [-6.73, 4.38, 29.37], [-5.95, 0.19, 29.86], [-1.88, 0.63, 30.12], [-1.62, 2.75, 30.3], [-3.39, 3.62, 30.68], [-5.85, 2.21, 30.56], [-9.47, 1.64, 7.55], [-12.13, 0.26, 7.42], [-7.61, 1.06, 7.96], [-7.35, 3.17, 8.15], [-9.42, 3.55, 8.46], [-9.76, 5.56, 8.76], [-10.77, 0.53, 9.0], [-10.95, 2.68, 9.56], [-7.05, 1.22, 9.93], [-12.81, 3.22, 10.09], [-12.56, 5.2, 10.32], [-8.64, 3.62, 10.64], [-8.94, 5.78, 10.9], [-9.72, 0.81, 11.09], [-12.03, 3.02, 11.98], [-9.96, 2.65, 11.96], [-11.96, 5.58, 12.4], [-10.05, 4.69, 12.62], [-6.83, 0.03, 12.62], [-10.7, 1.33, 13.51], [-8.5, 2.85, 13.52], [-6.61, 1.95, 13.7], [-8.59, 4.86, 14.18], [-12.68, 4.61, 14.23], [-7.89, 0.53, 14.98], [-9.73, 1.77, 15.3], [-9.93, 3.97, 15.49], [-12.09, 2.34, 15.74], [-11.86, 4.35, 16.12], [-10.48, 0.14, 16.56], [-7.59, 4.83, 16.63], [-6.86, 0.78, 16.89], [-8.72, 1.98, 17.2], [-8.94, 3.92, 17.97], [-11.11, 4.09, 18.04], [-9.87, 0.66, 18.48], [-11.88, 1.33, 18.59], [-9.05, 6.0, 18.63], [-7.41, 3.95, 19.58], [-9.75, 2.44, 19.63], [-11.76, 3.1, 19.73], [-11.52, 5.86, 20.18], [-7.52, 6.03, 20.24], [-6.73, 1.79, 21.01], [-8.59, 2.99, 21.32], [-8.87, 5.13, 21.59], [-11.14, 3.63, 21.66], [-10.77, 5.61, 22.1], [-9.54, 1.43, 22.48], [-12.71, 5.98, 22.72], [-11.89, 2.0, 22.91], [-7.56, 3.24, 23.23], [-9.96, 5.34, 23.98], [-7.87, 5.09, 24.04], [-8.84, 1.82, 24.52], [-6.95, 0.92, 24.7], [-10.92, 2.44, 24.7], [-8.63, 3.75, 25.59], [-12.6, 5.24, 25.62], [-10.68, 4.37, 25.77], [-11.67, 1.1, 26.23], [-9.6, 0.8, 26.28], [-11.92, 2.93, 27.12], [-7.58, 4.19, 27.33], [-6.82, 0.19, 27.61], [-10.05, 4.77, 27.85], [-8.79, 0.56, 28.16], [-8.49, 2.59, 28.4], [-10.66, 1.0, 28.74], [-10.83, 3.17, 29.04], [-12.9, 4.32, 29.38], [-12.14, 0.13, 29.91], [-8.03, 0.67, 30.12], [-7.79, 2.8, 30.34], [-9.58, 3.64, 30.7], [-12.04, 2.16, 30.62], [-0.47, 0.81, 42.98], [-12.87, 5.28, 40.94], [-0.46, 0.82, 38.87], [-12.85, 5.28, 36.82], [-0.44, 0.79, 34.8], [-12.95, 5.27, 32.62], [-3.33, 1.5, 42.98], [-3.37, 5.97, 40.94], [-3.32, 1.51, 38.87], [-3.38, 6.0, 36.84], [-3.37, 1.48, 34.75], [-3.38, 6.03, 32.61], [-2.4, 4.25, 42.98], [-1.44, 2.53, 40.94], [-2.4, 4.26, 38.87], [-1.43, 2.56, 36.8], [-2.48, 4.34, 34.78], [-1.47, 2.58, 32.98], [-6.18, 2.19, 42.98], [-5.22, 0.47, 40.94], [-6.18, 2.19, 38.87], [-5.23, 0.47, 36.81], [-6.15, 2.17, 34.69], [-5.2, 0.35, 32.64], [-5.26, 4.94, 42.98], [-4.3, 3.22, 40.94], [-5.26, 4.94, 38.87], [-4.3, 3.22, 36.81], [-5.26, 4.92, 34.74], [-4.39, 3.2, 32.64], [-9.04, 2.87, 42.98], [-8.08, 1.16, 40.94], [-9.04, 2.88, 38.87], [-8.07, 1.18, 36.81], [-9.08, 2.87, 34.7], [-8.08, 1.12, 32.74], [-8.12, 5.62, 42.98], [-7.15, 3.9, 40.94], [-8.11, 5.63, 38.87], [-7.16, 3.9, 36.8], [-8.15, 5.63, 34.8], [-7.21, 3.95, 32.79], [-11.9, 3.56, 42.98], [-10.94, 1.84, 40.94], [-11.89, 3.57, 38.87], [-10.91, 1.83, 36.79], [-11.87, 3.57, 34.75], [-10.93, 1.74, 32.67], [-9.97, 0.13, 42.98], [-10.01, 4.59, 40.94], [-9.96, 0.13, 38.87], [-10.01, 4.59, 36.79], [-9.96, 0.08, 34.68], [-10.15, 4.64, 32.58]], "relaxed_positions_A": [[-3.29, 1.64, 7.55], [-5.96, 0.26, 7.42], [-1.44, 1.06, 7.96], [-1.18, 3.17, 8.15], [-3.24, 3.55, 8.46], [-3.58, 5.56, 8.76], [-4.59, 0.53, 9.0], [-4.77, 2.68, 9.56], [-0.88, 1.22, 9.93], [-6.63, 3.22, 10.09], [-6.38, 5.2, 10.32], [-2.46, 3.62, 10.64], [-2.76, 5.78, 10.9], [-3.54, 0.81, 11.09], [-5.85, 3.02, 11.98], [-3.78, 2.65, 11.96], [-5.78, 5.58, 12.4], [-3.87, 4.69, 12.62], [-0.65, 0.03, 12.62], [-4.53, 1.33, 13.51], [-2.32, 2.85, 13.52], [-0.43, 1.95, 13.7], [-2.41, 4.86, 14.18], [-6.5, 4.61, 14.23], [-1.71, 0.53, 14.98], [-3.55, 1.77, 15.3], [-3.75, 3.97, 15.49], [-5.91, 2.34, 15.74], [-5.68, 4.35, 16.12], [-4.3, 0.14, 16.56], [-1.42, 4.83, 16.63], [-0.68, 0.78, 16.89], [-2.54, 1.98, 17.2], [-2.76, 3.92, 17.97], [-4.93, 4.09, 18.04], [-3.69, 0.66, 18.48], [-5.7, 1.33, 18.59], [-2.87, 6.0, 18.63], [-1.23, 3.95, 19.58], [-3.57, 2.44, 19.63], [-5.58, 3.1, 19.73], [-5.35, 5.86, 20.18], [-1.34, 6.03, 20.24], [-0.55, 1.79, 21.01], [-2.42, 2.99, 21.32], [-2.69, 5.13, 21.59], [-4.97, 3.63, 21.66], [-4.6, 5.61, 22.1], [-3.36, 1.43, 22.48], [-6.53, 5.98, 22.72], [-5.72, 2.0, 22.91], [-1.38, 3.24, 23.23], [-3.78, 5.34, 23.98], [-1.69, 5.09, 24.04], [-2.66, 1.82, 24.52], [-0.78, 0.92, 24.7], [-4.74, 2.44, 24.7], [-2.45, 3.75, 25.57], [-6.43, 5.24, 25.61], [-4.52, 4.37, 25.77], [-5.48, 1.09, 26.27], [-3.41, 0.76, 26.23], [-5.78, 2.94, 27.09], [-1.4, 4.18, 27.31], [-0.65, 0.16, 27.58], [-3.87, 4.74, 27.83], [-2.62, 0.54, 28.13], [-2.29, 2.55, 28.35], [-4.52, 0.99, 28.58], [-4.7, 3.18, 29.02], [-6.75, 4.37, 29.36], [-5.97, 0.17, 29.88], [-1.9, 0.62, 30.1], [-1.65, 2.76, 30.29], [-3.42, 3.6, 30.67], [-5.89, 2.19, 30.53], [-9.47, 1.64, 7.55], [-12.13, 0.26, 7.42], [-7.61, 1.06, 7.96], [-7.35, 3.17, 8.15], [-9.42, 3.55, 8.46], [-9.76, 5.56, 8.76], [-10.77, 0.53, 9.0], [-10.95, 2.68, 9.56], [-7.05, 1.22, 9.93], [-12.81, 3.22, 10.09], [-12.56, 5.2, 10.32], [-8.64, 3.62, 10.64], [-8.94, 5.78, 10.9], [-9.72, 0.81, 11.09], [-12.03, 3.02, 11.98], [-9.96, 2.65, 11.96], [-11.96, 5.58, 12.4], [-10.05, 4.69, 12.62], [-6.83, 0.03, 12.62], [-10.7, 1.33, 13.51], [-8.5, 2.85, 13.52], [-6.61, 1.95, 13.7], [-8.59, 4.86, 14.18], [-12.68, 4.61, 14.23], [-7.89, 0.53, 14.98], [-9.73, 1.77, 15.3], [-9.93, 3.97, 15.49], [-12.09, 2.34, 15.74], [-11.86, 4.35, 16.12], [-10.48, 0.14, 16.56], [-7.59, 4.83, 16.63], [-6.86, 0.78, 16.89], [-8.72, 1.98, 17.2], [-8.94, 3.92, 17.97], [-11.11, 4.09, 18.04], [-9.87, 0.66, 18.48], [-11.88, 1.33, 18.59], [-9.05, 6.0, 18.63], [-7.41, 3.95, 19.58], [-9.75, 2.44, 19.63], [-11.76, 3.1, 19.73], [-11.52, 5.86, 20.18], [-7.52, 6.03, 20.24], [-6.73, 1.79, 21.01], [-8.59, 2.99, 21.32], [-8.87, 5.13, 21.59], [-11.14, 3.63, 21.66], [-10.77, 5.61, 22.1], [-9.54, 1.43, 22.48], [-12.71, 5.98, 22.72], [-11.89, 2.0, 22.91], [-7.56, 3.24, 23.23], [-9.96, 5.34, 23.98], [-7.87, 5.09, 24.04], [-8.84, 1.82, 24.52], [-6.95, 0.92, 24.7], [-10.92, 2.44, 24.7], [-8.63, 3.75, 25.57], [-12.6, 5.24, 25.6], [-10.69, 4.36, 25.78], [-11.67, 1.09, 26.26], [-9.6, 0.78, 26.26], [-11.94, 2.93, 27.1], [-7.6, 4.18, 27.33], [-6.85, 0.18, 27.57], [-10.06, 4.75, 27.84], [-8.81, 0.55, 28.15], [-8.51, 2.57, 28.39], [-10.71, 0.98, 28.66], [-10.86, 3.17, 29.04], [-12.91, 4.33, 29.35], [-12.15, 0.13, 29.94], [-8.06, 0.63, 30.09], [-7.82, 2.78, 30.34], [-9.61, 3.6, 30.71], [-12.07, 2.16, 30.58], [-0.47, 0.82, 42.94], [-12.87, 5.28, 40.9], [-0.47, 0.82, 38.83], [-12.86, 5.28, 36.8], [-0.43, 0.79, 34.78], [-12.96, 5.26, 32.59], [-3.33, 1.5, 42.94], [-3.38, 5.97, 40.9], [-3.33, 1.51, 38.83], [-3.38, 6.0, 36.82], [-3.36, 1.48, 34.72], [-3.38, 6.05, 32.59], [-2.41, 4.25, 42.94], [-1.44, 2.53, 40.9], [-2.4, 4.26, 38.83], [-1.43, 2.56, 36.76], [-2.47, 4.34, 34.76], [-1.43, 2.58, 32.96], [-6.19, 2.19, 42.94], [-5.22, 0.47, 40.9], [-6.18, 2.2, 38.83], [-5.23, 0.47, 36.79], [-6.14, 2.19, 34.7], [-5.2, 0.38, 32.64], [-5.27, 4.94, 42.94], [-4.3, 3.22, 40.9], [-5.26, 4.95, 38.83], [-4.29, 3.22, 36.79], [-5.25, 4.95, 34.73], [-4.36, 3.23, 32.67], [-9.05, 2.88, 42.94], [-8.08, 1.16, 40.9], [-9.04, 2.89, 38.83], [-8.07, 1.2, 36.78], [-9.09, 2.92, 34.69], [-8.04, 1.19, 32.76], [-8.12, 5.63, 42.94], [-7.16, 3.91, 40.9], [-8.12, 5.63, 38.83], [-7.15, 3.9, 36.77], [-8.14, 5.64, 34.78], [-7.18, 3.97, 32.76], [-11.91, 3.57, 42.94], [-10.94, 1.85, 40.9], [-11.9, 3.57, 38.83], [-10.91, 1.83, 36.77], [-11.86, 3.58, 34.74], [-10.92, 1.74, 32.67], [-9.97, 0.13, 42.94], [-10.02, 4.6, 40.9], [-9.97, 0.14, 38.83], [-10.01, 4.61, 36.79], [-9.95, 0.1, 34.68], [-10.11, 4.72, 32.57]], "largest_force_eV_per_A": 0.073}, "notes_on_the_results": {"known_limit": "Against measurements of liquid metals on crystals with a gap, this method's works of separation did worse than predicting no change. They are those of ideal, clean faces, and can be many times the measured ones, above all on diamond, SiC and nitrides. "}, "run_times": ["structure search with the learned potential PET-MAD and D3 (206 atoms): 917 s on 16 vCPUs (AMD EPYC).", "r²SCAN+rVV10 potentials and edges of a bulk crystal in our DFT code (38 atoms): 14 s on 16 vCPUs (AMD EPYC).", "HSE06 band edges of a bulk crystal in our DFT code (38 atoms): 17 s on 60 vCPUs (AMD EPYC).", "r²SCAN+rVV10 relaxation of a slab in our DFT code, 7 runs (54 to 206 atoms): 27 to 1,857 s each on 16 vCPUs (AMD EPYC, Intel Xeon).", "r²SCAN+rVV10 single point of a slab in our DFT code, 6 runs (152 to 206 atoms): 117 to 518 s each on 60 vCPUs (AMD EPYC).", "r²SCAN+rVV10 single point of a slab in our DFT code (54 atoms): 72 s on 16 vCPUs (Intel Xeon)."]}